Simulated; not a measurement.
{"material": "amorphous Si₄₂Y₄₀La₁₈ oxynitride with 22% N", "family": "silicate, aluminate and oxynitride glasses", "design": {"Al": 0, "Mg": 0, "Sr": 0, "La": 18, "Y": 40, "Sc": 0, "Ta": 0, "Ti": 0, "nitrogen": 22}, "nominal_atomic_percent": {"Si": 16.53, "Y": 15.74, "La": 7.08, "O": 47.3, "N": 13.34}, "method": "One small cell of this glass, which a learned potential quenched from the melt. r²SCAN in the DFT code relaxed the atoms without spin, in a cell whose volume the potential had set, and HSE06 was run on the result. A gap lies between a cell's highest filled and lowest empty levels at Γ, so tail and defect states count. The formation energy is from the elements' crystals and O₂ and N₂ molecules, with no correction. The quench is many orders of magnitude faster than any real melt's, and the glass has no hydrogen or pores, so a deposited film may be denser or lighter. This composition may crystallise, unmix or lose nitrogen when it is really melted.", "check_against_measurements": "None of these values has been checked against measurements.", "atoms_in_the_cell": {"La": 6, "N": 11, "O": 38, "Si": 13, "Y": 13}, "shows_crystalline_order": false, "formation_energy_ev_per_atom": -2.985, "r2scan_gap_ev": 3.451, "hse06_gap_ev": 4.356, "relaxation": {"converged": true, "steps": 8, "energy_change_ev": -0.158, "largest_force_left_ev_per_angstrom": 0.051}, "structure_from_the_learned_potential": {"cubic_cell_side_angstrom": 10.394, "positions_angstrom": {"La": [[6.741, 6.619, 3.208], [4.531, 8.901, 7.307], [4.687, 4.627, 6.114], [1.887, 9.181, 0.088], [0.599, 3.763, 6.731], [2.757, 4.597, 2.889]], "N": [[2.363, 8.439, 4.771], [1.196, 8.249, 7.527], [3.329, 4.781, 0.504], [6.393, 8.974, 2.978], [9.01, 6.051, 3.553], [2.381, 0.295, 6.412], [7.867, 10.354, 4.938], [3.021, 7.339, 9.456], [4.465, 1.803, 7.124], [9.828, 3.395, 8.812], [3.307, 6.659, 6.725]], "O": [[0.852, 3.577, 2.152], [5.074, 9.983, 5.056], [5.302, 2.297, 9.822], [6.599, 7.97, 5.576], [2.032, 2.45, 8.212], [7.387, 0.035, 0.322], [1.583, 5.983, 4.467], [9.48, 1.697, 1.304], [9.459, 1.17, 6.652], [7.614, 5.403, 8.956], [7.97, 7.359, 0.991], [8.906, 8.969, 7.193], [9.549, 5.296, 0.345], [2.958, 0.424, 3.017], [9.192, 3.623, 4.818], [0.088, 9.469, 5.299], [5.447, 4.113, 8.151], [10.247, 9.967, 9.279], [1.481, 5.352, 8.29], [2.004, 1.506, 0.541], [4.685, 2.495, 2.455], [0.263, 7.531, 1.083], [7.085, 1.985, 7.813], [5.718, 2.922, 4.72], [7.441, 2.116, 3.07], [3.366, 0.109, 8.928], [6.454, 4.404, 2.39], [4.271, 9.443, 0.926], [6.243, 8.155, 8.47], [5.195, 6.627, 0.727], [7.785, 3.452, 0.184], [4.184, 6.385, 4.229], [10.318, 9.762, 2.587], [7.151, 5.243, 5.499], [2.832, 7.242, 1.814], [2.87, 3.446, 5.024], [9.446, 7.429, 9.117], [9.499, 5.769, 6.378]], "Si": [[1.57, 9.271, 6.04], [2.215, 6.783, 8.056], [5.567, 2.448, 8.217], [3.522, 6.484, 0.48], [9.155, 10.126, 5.995], [9.373, 6.956, 0.333], [10.117, 8.7, 8.301], [2.824, 6.855, 5.101], [6.537, 9.326, 4.651], [8.709, 4.373, 9.56], [6.071, 2.99, 3.109], [2.972, 1.203, 7.748], [8.77, 5.238, 5.016]], "Y": [[7.696, 2.183, 5.639], [3.801, 1.447, 4.867], [9.006, 3.751, 2.194], [3.975, 8.86, 3.059], [0.978, 1.295, 2.376], [7.695, 6.883, 7.315], [6.241, 8.595, 0.229], [1.47, 3.61, 10.058], [0.332, 7.678, 3.341], [5.743, 4.521, 10.365], [8.224, 0.102, 2.331], [4.097, 1.169, 0.784], [8.72, 1.38, 9.508]]}}, "structure_relaxed_by_dft": {"cubic_cell_side_angstrom": 10.394, "positions_angstrom": {"La": [[6.683, 6.598, 3.235], [4.552, 8.937, 7.225], [4.672, 4.603, 6.172], [1.908, 9.16, 0.044], [0.621, 3.764, 6.716], [2.723, 4.625, 2.915]], "N": [[2.51, 8.476, 4.874], [1.23, 8.272, 7.557], [3.306, 4.766, 0.53], [6.383, 8.973, 2.954], [8.995, 6.058, 3.553], [2.331, 0.37, 6.406], [7.906, 10.334, 4.911], [3.029, 7.308, 9.471], [4.502, 1.745, 7.153], [9.802, 3.365, 8.777], [3.308, 6.596, 6.752]], "O": [[0.812, 3.563, 2.18], [5.112, 10.048, 5.023], [5.33, 2.259, 9.864], [6.583, 8.005, 5.567], [2.112, 2.518, 8.225], [7.409, 10.386, 0.283], [1.573, 6.05, 4.466], [9.447, 1.697, 1.315], [9.544, 1.188, 6.524], [7.634, 5.422, 8.906], [7.936, 7.299, 0.949], [8.924, 9.011, 7.18], [9.586, 5.289, 0.283], [2.935, 0.436, 3.007], [9.151, 3.638, 4.843], [0.129, 9.397, 5.282], [5.483, 4.056, 8.191], [10.252, 10.004, 9.259], [1.439, 5.37, 8.314], [1.968, 1.515, 0.537], [4.654, 2.454, 2.54], [0.234, 7.524, 1.089], [7.111, 1.93, 7.857], [5.743, 2.947, 4.749], [7.429, 2.113, 3.065], [3.323, 0.103, 8.924], [6.414, 4.369, 2.385], [4.27, 9.459, 0.917], [6.213, 8.142, 8.445], [5.178, 6.614, 0.764], [7.79, 3.486, 0.161], [4.186, 6.348, 4.253], [10.281, 9.753, 2.593], [7.147, 5.32, 5.511], [2.822, 7.247, 1.826], [2.843, 3.45, 5.06], [9.448, 7.462, 9.108], [9.519, 5.788, 6.361]], "Si": [[1.605, 9.291, 6.06], [2.217, 6.772, 8.07], [5.591, 2.395, 8.259], [3.516, 6.462, 0.497], [9.207, 10.118, 5.942], [9.364, 6.94, 0.314], [10.123, 8.727, 8.296], [2.846, 6.852, 5.13], [6.547, 9.345, 4.613], [8.714, 4.382, 9.511], [6.055, 2.971, 3.133], [2.972, 1.217, 7.755], [8.758, 5.254, 5.026]], "Y": [[7.696, 2.142, 5.675], [3.792, 1.462, 4.86], [8.976, 3.751, 2.163], [3.975, 8.886, 3.047], [0.95, 1.283, 2.38], [7.714, 6.923, 7.292], [6.228, 8.571, 0.202], [1.456, 3.632, 10.036], [0.314, 7.664, 3.331], [5.736, 4.522, 10.38], [8.207, 0.083, 2.295], [4.062, 1.181, 0.816], [8.725, 1.374, 9.533]]}}, "run_times": ["a learned potential's quench at 7 K/ps in LAMMPS, 4 melts to a run, 4 runs (399 to 401 atoms): 3,152 to 3,879 s each on 4 vCPUs (AMD EPYC).", "a learned potential's quench of 6 small cells in LAMMPS (81 atoms): 226 s on 4 vCPUs (AMD EPYC).", "r²SCAN relaxation, 6 runs (79 to 84 atoms): 33 to 78 s each on 16 vCPUs (AMD EPYC, Intel Xeon).", "r²SCAN single point, 6 runs (79 to 84 atoms): 5 to 15 s each on 16 vCPUs (AMD EPYC, Intel Xeon).", "HSE06 single point, 6 runs (79 to 84 atoms): 13 to 27 s each on 16 vCPUs (AMD EPYC, Intel Xeon)."]}